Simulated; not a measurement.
{"material": "Pnnm InS(010) on P6₃/mmc SrIn₂P₂(10-10)", "family": "junctions of semiconductors and insulators", "design": {"substrate": "SrIn2P2", "film": "InS", "fit": 1}, "method": "One abrupt interface between two stoichiometric slabs in vacuum, at 0 K, with the film strained to the substrate. Indices are on the axes of each space group's standard setting. Each crystal was relaxed beforehand in r²SCAN+rVV10 in VASP. The learned potential PET-MAD ranked its faces and endings, and with D3 chose the arrangement, and but for magnetic metals and some other magnets set the film's thinning and inner displacements and each slab's far face, which DFT holds as they are. r²SCAN+rVV10 in our DFT code (PAW, 480 eV, dipole correction) relaxed up to 6 Å on each side of the interface, and the same atoms of each slab alone, for up to three pairs of endings. The values are those of the pair with the highest work of separation less the cost of its two cuts, which is the potential's less what the bare slabs gain in DFT. Band edges are those of the unstrained bulk crystals in HSE06, plus any spin–orbit shift from r²SCAN in VASP, lined up by the atoms' potentials in each slab's middle, and followed to the interface along any field there.", "check_against_measurements": {"summary": "The valence offsets were compared with published measurements on 103 pairs, whatever face was measured, and the conduction offsets on 40, many of them derived from measured gaps. They were 0.91 and 0.93 eV off (root mean square). Half of the valence offsets were within 0.38 eV, but 19 missed by over 1 eV, and the worst by 3.9 eV. Sorted afterwards, those with a face that is said to be made neutral by a partly filled plane, or with a warning of a field, did no better than predicting no change, and those with a gap of over 6 eV were about 1.2 eV off. The work and the dipole are unchecked. About a fifth of the library was added after this comparison: most of its magnets, ordered alloys and semimetals, every crystal of over 24 atoms, and those with Pr, Nd or a noble gas.", "properties": {"valence offset": {"bar": "missed, with a mean error in a change of 0.92 eV, against a bar of 0.35 and 1.76 for predicting no change", "least_change_taken_as_resolved": "0.95 eV"}, "conduction offset": {"bar": "missed, with a mean error in a change of 0.70 eV, against a bar of 0.35 and 1.42 for predicting no change", "least_change_taken_as_resolved": "0.95 eV"}}}, "warnings": ["Nothing tests how far the two crystals would react in time, or whether this interface could be grown. Other faces, endings or oxygen contents can give very different values."], "caution": "Some of these results are doubtful; see the notes after them.", "substrate": {"formula": "SrIn2P2", "space_group": "P6_3/mmc", "lattice_lengths_A": [4.108, 4.108, 17.88], "face": "(10-10)", "cells_in_the_ending": 1, "outer_planes_before_relaxing": "In₂, P₂ at 1.2 Å, Sr₂ at 2.4 Å", "on_the_relaxed_bare_face": "each element's outermost atom lies at a depth of 0.0 Å for In, 0.5 Å for P and 1.8 Å for Sr", "hse06_gap_eV": 1.0, "r2scan_rvv10_gap_without_spin_orbit_coupling_eV": 0.78, "spin_orbit_coupling_included": true, "bare_ionisation_energy_eV": 3.15, "bare_electron_affinity_eV": 2.15}, "film": {"formula": "InS", "space_group": "Pnnm", "lattice_lengths_A": [4.488, 10.7, 3.954], "face": "(010)", "cells_in_the_ending": 1, "outer_planes_before_relaxing": "S, In at 0.4 Å, In at 2.9 Å", "on_the_relaxed_bare_face": "each element's outermost atom lies at a depth of 0.0 Å for S and 0.9 Å for In", "note": "The lattice lengths are the unstrained crystal's, and the bare levels the strained film's.", "hse06_gap_eV": 1.89, "r2scan_rvv10_gap_without_spin_orbit_coupling_eV": 1.48, "spin_orbit_coupling_included": true, "bare_ionisation_energy_eV": 7.07, "bare_electron_affinity_eV": 5.18}, "fit": "4 cells of InS(010) on 1 of SrIn₂P₂(10-10), with [001] along [1-210], in 73.4 Å² and 150 atoms; the film is strained by +3.9% and −0.4% in the plane and −0.1% along its normal", "values": {"valence_offset_eV": -1.26, "conduction_offset_eV": -0.38, "work_of_separation_J_per_m2": 0.7, "shortest_distance_across_A": 2.56, "interface_dipole_eV": 2.66, "alignment": "staggered (type II), with the lower conduction edge in InS and the higher valence edge in SrIn₂P₂"}, "standard_errors": {}, "definitions": {"valence_offset_eV": "The film's valence edge less the substrate's.", "conduction_offset_eV": "The film's conduction edge less the substrate's.", "work_of_separation_J_per_m2": "The energy to part the interface into two relaxed slabs, with the film still strained.", "shortest_distance_across_A": "The shortest distance between an atom of the substrate and one of the film.", "interface_dipole_eV": "How far joining raises the film's levels against the substrate's, from where a common vacuum level puts them."}, "search": ["the learned potential PET-MAD, with D3's dispersion, relaxed 32 placings, and has a work of separation of 0.80 J/m² for this one", "SrIn₂P₂ ends, before relaxing and in one cell of its face, in In₂, P₂ at 1.2 Å, Sr₂ at 2.4 Å", "InS ends, before relaxing and in one cell of its face, in S, In at 0.4 Å, In at 2.9 Å"], "other_endings": [], "bonding": "shortest distance across 2.56 Å (S–In, the film's atom first); contacts within 1.17 times their covalent radii and 0.7 Å of both atoms' shortest: S–In 2.7 per nm² at 2.56–2.67 Å, S–Sr 4.1 per nm² at 3.04–3.12 Å", "structure": {"cell_A": [[4.108, 0.0, 0.0], [0.0, 17.88, 0.0], [0.0, 0.0, 67.2]], "symbols": "In In P P Sr Sr In In P P In In P P Sr Sr In In P P In In P P Sr Sr In In P P In In P P Sr Sr In In P P In In P P Sr Sr In In P P In In P P Sr Sr In In P P In In P P Sr Sr P P In In S In In S S In In S S In In S S In In S S In In S S In In S S In In S S In In S S In In S S In In S S In In S S In In S S In In S S In In S S In In S S In In S S In In S S In In S S In In S S In In S", "substrate_atoms": 70, "positions_from_the_learned_potential_A": [[0.0, 14.8, 7.3], [4.11, 12.04, 7.32], [2.05, 10.72, 7.97], [2.06, 16.11, 7.96], [4.11, 0.21, 9.2], [4.11, 8.73, 9.2], [2.05, 14.82, 10.39], [2.05, 12.02, 10.39], [2.05, 7.0, 10.33], [2.05, 1.94, 10.34], [4.11, 3.09, 11.45], [4.11, 5.86, 11.45], [4.1, 10.88, 11.52], [4.11, 15.95, 11.52], [2.05, 0.07, 12.72], [2.05, 8.86, 12.72], [4.11, 14.8, 13.91], [4.11, 12.02, 13.91], [4.11, 6.99, 13.91], [4.11, 1.95, 13.91], [2.05, 3.08, 15.09], [2.05, 5.86, 15.09], [2.05, 10.89, 15.09], [2.05, 15.93, 15.09], [0.0, 0.0, 16.28], [0.0, 8.94, 16.28], [2.05, 14.8, 17.47], [2.05, 12.02, 17.47], [2.05, 6.99, 17.47], [2.05, 1.95, 17.47], [0.0, 3.08, 18.65], [0.0, 5.86, 18.65], [0.0, 10.89, 18.65], [0.0, 15.93, 18.65], [2.05, 0.0, 19.84], [2.05, 8.94, 19.84], [4.11, 14.8, 21.02], [4.11, 12.02, 21.02], [4.11, 6.99, 21.02], [4.11, 1.95, 21.02], [2.05, 3.08, 22.21], [2.05, 5.86, 22.21], [2.05, 10.89, 22.21], [2.05, 15.93, 22.21], [0.0, 0.0, 23.39], [0.0, 8.94, 23.39], [2.05, 14.8, 24.58], [2.05, 12.02, 24.58], [2.05, 6.99, 24.58], [2.05, 1.95, 24.58], [0.0, 3.08, 25.77], [0.0, 5.86, 25.77], [0.0, 10.89, 25.77], [0.0, 15.93, 25.77], [2.04, 17.79, 27.13], [2.07, 8.98, 27.03], [4.08, 14.78, 28.28], [0.0, 11.98, 28.27], [0.03, 7.0, 28.09], [4.1, 1.94, 28.03], [2.04, 3.04, 29.16], [2.09, 5.83, 29.17], [2.05, 10.86, 29.37], [2.02, 15.84, 29.41], [4.06, 17.13, 31.32], [4.11, 9.25, 30.88], [2.13, 6.97, 31.49], [2.02, 1.72, 31.35], [4.06, 2.89, 32.36], [0.1, 5.69, 32.35], [3.76, 7.18, 59.9], [1.7, 8.16, 58.93], [1.72, 5.03, 56.49], [3.77, 6.57, 56.16], [1.72, 8.79, 54.08], [3.77, 7.26, 53.73], [3.77, 6.22, 51.15], [1.72, 4.69, 50.79], [3.77, 6.92, 48.74], [1.72, 8.45, 48.38], [1.71, 5.02, 45.8], [3.77, 6.56, 45.45], [1.72, 8.79, 43.39], [3.77, 7.26, 43.04], [3.77, 6.22, 40.46], [1.72, 4.69, 40.1], [3.75, 7.3, 38.06], [1.97, 9.3, 37.65], [2.72, 5.89, 36.21], [0.63, 6.6, 34.8], [3.76, 2.71, 59.9], [1.7, 3.69, 58.93], [1.72, 0.56, 56.49], [3.77, 2.1, 56.16], [1.72, 4.32, 54.08], [3.77, 2.79, 53.73], [3.77, 1.75, 51.15], [1.72, 0.22, 50.79], [3.77, 2.45, 48.74], [1.72, 3.98, 48.38], [1.71, 0.55, 45.8], [3.77, 2.09, 45.45], [1.72, 4.32, 43.39], [3.77, 2.79, 43.04], [3.77, 1.75, 40.46], [1.72, 0.22, 40.1], [3.87, 2.33, 38.02], [1.8, 3.8, 37.74], [1.92, 0.45, 35.08], [3.98, 1.91, 34.72], [3.76, 16.12, 59.9], [1.7, 17.1, 58.93], [1.72, 13.97, 56.49], [3.77, 15.51, 56.16], [1.72, 17.73, 54.08], [3.77, 16.2, 53.73], [3.77, 15.16, 51.15], [1.72, 13.63, 50.79], [3.77, 15.86, 48.74], [1.72, 17.4, 48.38], [1.71, 13.96, 45.8], [3.77, 15.5, 45.45], [1.72, 17.73, 43.39], [3.77, 16.2, 43.04], [3.77, 15.16, 40.46], [1.72, 13.63, 40.1], [3.8, 15.89, 37.98], [1.75, 17.44, 37.69], [3.67, 14.48, 34.8], [1.95, 16.36, 33.56], [3.76, 11.65, 59.9], [1.7, 12.63, 58.93], [1.72, 9.5, 56.49], [3.77, 11.04, 56.16], [1.72, 13.26, 54.08], [3.77, 11.73, 53.73], [3.77, 10.69, 51.15], [1.72, 9.16, 50.79], [3.77, 11.39, 48.74], [1.72, 12.92, 48.38], [1.71, 9.49, 45.8], [3.77, 11.03, 45.45], [1.72, 13.26, 43.39], [3.77, 11.73, 43.04], [3.77, 10.69, 40.46], [1.72, 9.16, 40.1], [3.74, 11.29, 38.0], [1.78, 13.24, 37.45], [1.28, 9.27, 34.94], [3.39, 10.07, 33.71]], "relaxed_positions_A": [[0.0, 14.8, 7.3], [4.11, 12.04, 7.32], [2.05, 10.72, 7.97], [2.06, 16.11, 7.96], [4.11, 0.21, 9.2], [4.11, 8.73, 9.2], [2.05, 14.82, 10.39], [2.05, 12.02, 10.39], [2.05, 7.0, 10.33], [2.05, 1.94, 10.34], [4.11, 3.09, 11.45], [4.11, 5.86, 11.45], [4.1, 10.88, 11.52], [4.11, 15.95, 11.52], [2.05, 0.07, 12.72], [2.05, 8.86, 12.72], [4.11, 14.8, 13.91], [4.11, 12.02, 13.91], [4.11, 6.99, 13.91], [4.11, 1.95, 13.91], [2.05, 3.08, 15.09], [2.05, 5.86, 15.09], [2.05, 10.89, 15.09], [2.05, 15.93, 15.09], [0.0, 0.0, 16.28], [0.0, 8.94, 16.28], [2.05, 14.8, 17.47], [2.05, 12.02, 17.47], [2.05, 6.99, 17.47], [2.05, 1.95, 17.47], [0.0, 3.08, 18.65], [0.0, 5.86, 18.65], [0.0, 10.89, 18.65], [0.0, 15.93, 18.65], [2.05, 0.0, 19.84], [2.05, 8.94, 19.84], [4.11, 14.8, 21.02], [4.11, 12.02, 21.02], [4.11, 6.99, 21.02], [4.11, 1.95, 21.02], [2.05, 3.08, 22.21], [2.05, 5.86, 22.21], [2.05, 10.89, 22.21], [2.05, 15.93, 22.21], [0.0, 0.0, 23.39], [0.0, 8.94, 23.39], [2.05, 14.8, 24.58], [2.05, 12.02, 24.58], [2.05, 6.99, 24.58], [2.05, 1.95, 24.58], [0.0, 3.08, 25.77], [0.0, 5.86, 25.77], [0.0, 10.89, 25.77], [0.0, 15.93, 25.77], [2.05, 17.82, 27.11], [2.06, 8.97, 27.03], [4.09, 14.84, 28.24], [-0.0, 11.94, 28.25], [0.03, 6.98, 28.11], [4.1, 1.96, 28.05], [2.04, 3.02, 29.18], [2.09, 5.83, 29.19], [2.05, 10.89, 29.38], [2.03, 15.82, 29.41], [4.06, 17.09, 31.4], [4.1, 9.23, 30.89], [2.12, 6.96, 31.52], [2.01, 1.71, 31.38], [4.06, 2.87, 32.37], [0.09, 5.67, 32.36], [3.75, 7.17, 59.91], [1.7, 8.15, 58.94], [1.71, 5.02, 56.5], [3.76, 6.56, 56.17], [1.71, 8.78, 54.09], [3.76, 7.25, 53.74], [3.77, 6.21, 51.16], [1.71, 4.67, 50.81], [3.76, 6.91, 48.75], [1.71, 8.44, 48.39], [1.71, 5.01, 45.81], [3.77, 6.55, 45.46], [1.71, 8.78, 43.4], [3.76, 7.25, 43.05], [3.77, 6.21, 40.47], [1.71, 4.67, 40.12], [3.77, 7.27, 38.08], [1.97, 9.26, 37.65], [2.68, 5.89, 36.22], [0.59, 6.62, 34.8], [3.75, 2.7, 59.91], [1.7, 3.68, 58.94], [1.71, 0.55, 56.5], [3.76, 2.09, 56.17], [1.71, 4.31, 54.09], [3.76, 2.78, 53.74], [3.77, 1.74, 51.16], [1.71, 0.2, 50.81], [3.76, 2.44, 48.75], [1.71, 3.97, 48.39], [1.71, 0.54, 45.81], [3.77, 2.08, 45.46], [1.71, 4.31, 43.4], [3.76, 2.78, 43.05], [3.77, 1.74, 40.47], [1.71, 0.2, 40.12], [3.85, 2.32, 38.04], [1.79, 3.79, 37.76], [1.93, 0.47, 35.09], [3.99, 1.94, 34.75], [3.75, 16.11, 59.91], [1.7, 17.09, 58.94], [1.71, 13.96, 56.5], [3.76, 15.5, 56.17], [1.71, 17.72, 54.09], [3.76, 16.19, 53.74], [3.77, 15.15, 51.16], [1.71, 13.61, 50.81], [3.76, 15.85, 48.75], [1.71, 17.38, 48.39], [1.71, 13.95, 45.81], [3.77, 15.49, 45.46], [1.71, 17.72, 43.4], [3.76, 16.19, 43.05], [3.77, 15.15, 40.47], [1.71, 13.61, 40.12], [3.8, 15.86, 37.98], [1.74, 17.43, 37.7], [3.65, 14.5, 34.96], [1.97, 16.36, 33.6], [3.75, 11.64, 59.91], [1.7, 12.62, 58.94], [1.71, 9.49, 56.5], [3.76, 11.03, 56.17], [1.71, 13.25, 54.09], [3.76, 11.72, 53.74], [3.77, 10.68, 51.16], [1.71, 9.14, 50.81], [3.76, 11.38, 48.75], [1.71, 12.91, 48.39], [1.71, 9.48, 45.81], [3.77, 11.02, 45.46], [1.71, 13.25, 43.4], [3.76, 11.72, 43.05], [3.77, 10.68, 40.47], [1.71, 9.14, 40.12], [3.74, 11.3, 38.01], [1.76, 13.21, 37.48], [1.31, 9.28, 34.93], [3.41, 10.09, 33.72]], "largest_force_eV_per_A": 0.038}, "notes_on_the_results": {"warnings": ["Alone, the slab of SrIn₂P₂ has states deep in its gap, as a face that isn't fully reconstructed does. Its bare levels, the dipole and the work may therefore be far from a real surface's, and so may the line-up where the crystals hardly bond.", "The joined cell has next to no gap in r²SCAN, so the offsets depend on how the states there are filled.", "The joined cell has rearranged, moving an atom of S in InS by 2.3 Å, and another search could end elsewhere.", "Alone, the slab of InS has rearranged, moving an atom of In by 1.6 Å. Its bare levels are that slab's, and the work is measured against it."]}, "run_times": ["structure search with the learned potential PET-MAD and D3 (150 atoms): 336 s on 16 vCPUs (AMD EPYC).", "r²SCAN+rVV10 potentials and edges of a bulk crystal in our DFT code, 2 runs (8 to 10 atoms): 7 to 10 s each on 16 vCPUs (Intel Xeon).", "HSE06 band edges of a bulk crystal in our DFT code, 2 runs (8 to 10 atoms): 7 to 8 s each on 16 vCPUs (AMD EPYC).", "r²SCAN+rVV10 relaxation of a slab in our DFT code, 3 runs (70 to 150 atoms): 166 to 769 s each on 16 vCPUs (Intel Xeon).", "r²SCAN+rVV10 single point of a slab in our DFT code, 3 runs (70 to 150 atoms): 64 to 295 s each on 16 vCPUs (AMD EPYC, Intel Xeon)."]}